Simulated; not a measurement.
{"formula": "AgInSnTe4", "space_group": "I-4", "property": "lattice thermal conductivity", "of": {"temperature_K": 300}, "method": {"name": "the phonons' Boltzmann equation with three-phonon, four-phonon and isotope scattering, and wave-like tunnelling between branches, on forces from r²SCAN+rVV10", "program": "The DFT code, phono3py 4.13 and FourPhonon 1.3, with our own scripts for the force constants", "known_error": "In our test of r²SCAN near 300 K on 44 crystals that are bonded in three dimensions, it lay typically 13% above single crystals' measured values and 50% above polycrystals', and one in ten was off by a factor of 2."}, "notes": ["The crystal is taken as perfectly ordered, and any mixing of its elements on one kind of site, as in a solid solution, would usually lower the conductivity, and greatly if their masses differ widely.", "The conductivity is a mean over directions, for the perfect lattice as it is at 0 K, whether or not that survives to this temperature.", "The force constants were fitted to the forces in 206 randomly displaced supercells, with Born charges found by perturbation theory with r²SCAN.", "The strongest bonds set the cubic forces' share, which says little of a loosely held atom.", "The carriers' medians are weighted by the heat that each mode carries, and that of the free path needn't be the product of the other two. These medians follow whichever modes still carry the heat, so more scattering can raise them.", "Branches are counted from the lowest at each wavevector.", "The phonons' mesh has 1,694 wavevectors, and a listed mode's share of the heat is that of all its equivalent wavevectors together. The modes nearest Γ also stand for the longer waves that the mesh misses, so their shares, and those of the lowest frequencies, depend on the mesh. The four-phonon rates are sampled at random, so the lifetime and share of a mode that is scattered mostly that way can be far off.", "Tunnelling between branches is in the conductivity, and is left out of the shares of the heat and of the medians.", "Wavevectors q are in the reciprocal axes of the conventional cell.", "The values leave out spin–orbit coupling.", "The remaining notes are on the crystal's structure and ground state.", "r²SCAN+rVV10 puts Cu's and Ag's filled d levels too high, so such a compound's gap is typically 0.6 to 1.1 eV too narrow, and can close.", "With spin–orbit coupling a gap in r²SCAN+rVV10 is usually too narrow, so it needn't be nearer the real one than the gap without."], "structure": {"cell": {"a": 6.244, "c": 12.245}, "sites": [["Ag", "2a", 0, 0, 0], ["In", "2c", 0, 0.5, 0.25], ["Sn", "2b", 0, 0, 0.5], ["Te", "8g", 0.2207, 0.2768, 0.6371]], "relaxed_in": "r²SCAN+rVV10", "starting_structure": "a guess, made by putting other elements into another crystal's structure, and relaxing or resizing it with learned potentials"}, "values": {"conductivity_W_per_m_K": 2.0, "conductivity_by_axis_W_per_m_K": {"a": 2.1, "b": 2.1, "c": 1.9}, "isotopically_pure_conductivity_W_per_m_K": 2.0, "conductivity_in_100_nm_grains_W_per_m_K": 1.3, "conductivity_by_axis_within_one_100_nm_grain_W_per_m_K": {"a": 1.4, "b": 1.4, "c": 1.2}, "frequency_below_which_heat_is_carried_in_100_nm_grains_cm-1": {"50%": 30, "90%": 50}, "percent_of_heat_by_the_lowest_three_branches_in_100_nm_grains": 77, "lattice_thermal_diffusivity_mm2_per_s": 1.7, "isochoric_heat_capacity_MJ_per_m3_K": 1.18, "heat_carriers": {"median_free_path_nm": 47, "median_speed_km_per_s": 1.3, "median_lifetime_ps": 32, "percent_of_heat_capacity_that_carries_half_the_heat": 1.4}, "frequency_below_which_heat_is_carried_cm-1": {"50%": 26, "90%": 45}, "percent_of_heat_by_frequency_cm-1": {"0 to 10": 9, "10 to 20": 24, "20 to 30": 31, "30 to 40": 22, "40 to 50": 8, "50 to 60": 3, "over 60": 3}, "percent_of_heat_by_branch": {"1": 32, "2": 31, "3": 22, "4": 3, "5": 4, "6": 3, "7 to 21": 6}, "modes_that_carry_the_most_heat": [{"branch": 3, "at": "q = (1/11, 0, 1/7)", "equivalent_wavevectors": 8, "frequency_cm-1": 18, "speed_km_per_s": 2.8, "lifetime_ps": 47, "percent_of_heat": 2.4}, {"branch": 3, "at": "q = (1/11, 0, 0)", "equivalent_wavevectors": 4, "frequency_cm-1": 13, "speed_km_per_s": 2.6, "lifetime_ps": 86, "percent_of_heat": 2.4}, {"branch": 1, "at": "q = (1/11, 0, 1/7)", "equivalent_wavevectors": 8, "frequency_cm-1": 8, "speed_km_per_s": 1.3, "lifetime_ps": 200, "percent_of_heat": 2.3}, {"branch": 1, "at": "q = (1/11, 0, 0)", "equivalent_wavevectors": 4, "frequency_cm-1": 9, "speed_km_per_s": 1.8, "lifetime_ps": 140, "percent_of_heat": 1.9}, {"branch": 3, "at": "q = (1/11, 1/11, 1/7)", "equivalent_wavevectors": 8, "frequency_cm-1": 24, "speed_km_per_s": 2.8, "lifetime_ps": 39, "percent_of_heat": 1.9}, {"branch": 2, "at": "q = (1/11, 0, 0)", "equivalent_wavevectors": 4, "frequency_cm-1": 9, "speed_km_per_s": 1.8, "lifetime_ps": 130, "percent_of_heat": 1.8}, {"branch": 2, "at": "q = (1/11, 0, 1/7)", "equivalent_wavevectors": 8, "frequency_cm-1": 12, "speed_km_per_s": 1.9, "lifetime_ps": 76, "percent_of_heat": 1.8}, {"branch": 3, "at": "q = (0, 0, 1/7)", "equivalent_wavevectors": 2, "frequency_cm-1": 10, "speed_km_per_s": 2.6, "lifetime_ps": 160, "percent_of_heat": 1.7}], "heat_capacity_weighted_anharmonic_linewidth_percent_of_frequency": 1.5, "cubic_forces_at_classical_thermal_displacements_percent_of_harmonic": 21, "four_phonon_percent_of_heat_carrying_phonons_scattering": 17, "tunnelling_percent_of_conductivity": 2}, "ground_state": {"method": "r²SCAN+rVV10", "program": "dft", "energy_above_hull_meV_per_atom": 5, "magnetic_order": "none"}, "notes_on_the_results": {"notes": ["The conductivity would be 25% higher without four-phonon scattering, and unchanged in the relaxation-time approximation.", "Our own correction for the longest sound waves, which phono3py's mesh samples poorly, gives 9% of the conductivity.", "The grains' walls are taken to scatter every phonon. The conductivity in grains includes 0.04 W/(m K) of tunnelling, which was calculated again with the walls' scattering added to the modes' widths. The values by axis within one grain include tunnelling.", "By the fitted force constants, the lowest optical mode at Γ is 40 cm⁻¹, moving the atoms mostly perpendicular to c, with 53% of its kinetic energy on Te, 33% on Ag and 13% on In; and the lowest mode of the waves that double the cell, at q = (1/2, 1/2, 0), is 29 cm⁻¹, with 52% of its kinetic energy on Te, 25% on Ag, 13% on Sn and 10% on In. Under 40 cm⁻¹ the fit can be off by tens of cm⁻¹, and can hide a weak instability. A mode can be low because its atoms are heavy, so these shares needn't show which atom is held most loosely.", "A separate calculation of its harmonic spectrum, by frozen waves, found no imaginary mode at its own wavevectors."]}, "run_times": {"this_property": ["Drawing of randomly displaced supercells: 2 s on 4 vCPUs (AMD EPYC).", "r²SCAN+rVV10 single point, 156 runs: from 7 s (28 atoms, 2×2×2 k-mesh) to 33 s (35 atoms, 16 k-points) on 16 vCPUs, summing to 34 min.", "r²SCAN+rVV10 single point, 54 runs (21 atoms): from 19 s (9 k-points) to 33 s (12 k-points) on 4 vCPUs (AMD EPYC), summing to 22 min.", "r²SCAN DFPT permittivity and Born charges with their ground state (7 atoms, 5×5×5 k-mesh, 7×7×7 k-mesh for the density and further k-points of its own for the field's response): 99 s on 16 vCPUs (AMD EPYC).", "phono3py and FourPhonon, phonon Boltzmann transport with three-phonon scattering and randomly sampled four-phonon processes, after a fit of force constants to given forces (7 atoms, 1,694 three-phonon q-points): 5.2 min on 16 vCPUs (AMD EPYC).", "Together these used 12 vCPU-hours."]}}